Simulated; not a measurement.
{"material": "F-43m BN(110) on Pmc2₁ AlGaN₂(100) [wurtzite (11-20)]", "family": "junctions of semiconductors and insulators", "design": {"substrate": "AlGaN2", "film": "BN F-43m", "fit": 1}, "method": "One abrupt interface between two stoichiometric slabs in vacuum, at 0 K, with the film strained to the substrate. Indices are on the axes of each space group's standard setting. Each crystal was relaxed beforehand in r²SCAN+rVV10 in VASP. The learned potential PET-MAD ranked its faces and endings, and with D3 chose the arrangement, and but for magnetic metals and some other magnets set the film's thinning and inner displacements and each slab's far face, which DFT holds as they are. r²SCAN+rVV10 in our DFT code (PAW, 480 eV, dipole correction) relaxed up to 6 Å on each side of the interface, and the same atoms of each slab alone, for up to three pairs of endings. The values are those of the pair with the highest work of separation less the cost of its two cuts, which is the potential's less what the bare slabs gain in DFT. Band edges are those of the unstrained bulk crystals in HSE06, plus any spin–orbit shift from r²SCAN in VASP, lined up by the atoms' potentials in each slab's middle, and followed to the interface along any field there.", "check_against_measurements": {"summary": "The valence offsets were compared with published measurements on 103 pairs, whatever face was measured, and the conduction offsets on 40, many of them derived from measured gaps. They were 0.91 and 0.93 eV off (root mean square). Half of the valence offsets were within 0.38 eV, but 19 missed by over 1 eV, and the worst by 3.9 eV. Sorted afterwards, those with a face that is said to be made neutral by a partly filled plane, or with a warning of a field, did no better than predicting no change, and those with a gap of over 6 eV were about 1.2 eV off. The work and the dipole are unchecked. About a fifth of the library was added after this comparison: most of its magnets, ordered alloys and semimetals, every crystal of over 24 atoms, and those with Pr, Nd or a noble gas.", "properties": {"valence offset": {"bar": "missed, with a mean error in a change of 0.92 eV, against a bar of 0.35 and 1.76 for predicting no change", "least_change_taken_as_resolved": "0.95 eV"}, "conduction offset": {"bar": "missed, with a mean error in a change of 0.70 eV, against a bar of 0.35 and 1.42 for predicting no change", "least_change_taken_as_resolved": "0.95 eV"}}}, "known_limit": "Our DFT code often warns that a k-mesh, which is shifted off Γ, lacks the crystal's symmetry. For 107 bulk crystals with that warning, the HSE06 gaps were within 0.1 eV of VASP's. Its effect on the slabs is untested.", "warnings": ["Under this face, AlGaN₂'s ordered cell has planes with unlike shares of Ga and Al, where a random alloy's are alike. So its bare levels and the values belong to this ordering and ending, and needn't be the alloy's.", "AlGaN₂ is a small ordered cell, which stands for a crystal whose mixed atoms are usually disordered. Its gap and band edges may differ from a random one's by a few tenths of an eV.", "Nothing tests how far the two crystals would react in time, or whether this interface could be grown. Other faces, endings or oxygen contents can give very different values."], "substrate": {"formula": "AlGaN2", "space_group": "Pmc2_1", "lattice_lengths_A": [3.141, 5.435, 5.088], "face": "(100)", "cells_in_the_ending": 1, "outer_planes_before_relaxing": "Al₂N₂, Ga₂N₂ at 1.6 Å", "on_the_relaxed_bare_face": "each element's outermost atom lies at a depth of 0.0 Å for N, 0.2 Å for Al and 1.5 Å for Ga", "hse06_gap_eV": 4.39, "r2scan_rvv10_gap_without_spin_orbit_coupling_eV": 3.55, "spin_orbit_coupling_included": true, "bare_ionisation_energy_eV": 6.69, "bare_electron_affinity_eV": 2.3}, "film": {"formula": "BN", "space_group": "F-43m", "lattice_lengths_A": [3.611, 3.611, 3.611], "face": "(110)", "cells_in_the_ending": 1, "outer_planes_before_relaxing": "BN, BN at 1.3 Å, BN at 2.6 Å", "on_the_relaxed_bare_face": "each element's outermost atom lies at a depth of 0.0 Å for N and 0.2 Å for B", "note": "The lattice lengths are the unstrained crystal's, and the bare levels the strained film's.", "hse06_gap_eV": 5.79, "r2scan_rvv10_gap_without_spin_orbit_coupling_eV": 4.96, "spin_orbit_coupling_included": false, "bare_ionisation_energy_eV": 7.95, "bare_electron_affinity_eV": 2.16}, "fit": "6 cells of BN(110) on 2 of AlGaN₂(100), with [1-10] along [001], in 55.3 Å² and 228 atoms; the film is strained by +0.4% and −0.4% in the plane and +0.1% along its normal", "values": {"valence_offset_eV": -0.29, "conduction_offset_eV": 1.12, "work_of_separation_J_per_m2": 1.26, "shortest_distance_across_A": 1.45, "interface_dipole_eV": 0.98, "alignment": "straddling (type I), with the lower conduction edge in AlGaN₂ and the higher valence edge in AlGaN₂"}, "standard_errors": {}, "definitions": {"valence_offset_eV": "The film's valence edge less the substrate's.", "conduction_offset_eV": "The film's conduction edge less the substrate's.", "work_of_separation_J_per_m2": "The energy to part the interface into two relaxed slabs, with the film still strained.", "shortest_distance_across_A": "The shortest distance between an atom of the substrate and one of the film.", "interface_dipole_eV": "How far joining raises the film's levels against the substrate's, from where a common vacuum level puts them."}, "search": ["the learned potential PET-MAD, with D3's dispersion, relaxed 32 placings of 2 pairs of endings, and has a work of separation of 1.34 J/m² for this one", "AlGaN₂ ends, before relaxing and in one cell of its face, in Al₂N₂, Ga₂N₂ at 1.6 Å", "BN ends, before relaxing and in one cell of its face, in BN, BN at 1.3 Å, BN at 2.6 Å", "AlGaN₂'s indices are on its ordered cell's axes, and its (100) is the (11-20) face of its parent wurtzite"], "other_endings": ["in the same DFT with AlGaN₂ ending in Ga₂N₂, Al₂N₂ at 1.6 Å, which ranks 0.49 J/m² behind: valence offset −0.27 eV, conduction offset +1.13 eV, dipole +0.71 eV and work of separation 0.77 J/m², with a bare ionisation energy of 6.97 eV for AlGaN₂ and B–N nearest across (its joined cell's furthest atom, of B, moved 0.39 Å)"], "bonding": "shortest distance across 1.45 Å (B–N, the film's atom first); contacts within 1.17 times their covalent radii and 0.7 Å of both atoms' shortest: B–N 5.4 per nm² at 1.45–1.62 Å, N–Al 7.2 per nm² at 1.94–2.19 Å, B–Al 1.8 per nm² at 2.22 Å", "structure": {"cell_A": [[5.088, 0.0, 0.0], [0.0, 10.87, 0.0], [0.0, 0.0, 44.8]], "symbols": "Ga Ga N N Al Al N N Ga Ga N N Al Al N N Ga Ga N N Al Al N N Ga Ga N N Al Al N N Ga Ga N N Al Al N N Ga Ga N N Al Al N N Ga Ga N N Al Al N N Ga Ga N N Al Al N N Ga Ga N N Al Al N N Ga Ga N N Al Al N N Ga Ga N N Al Al N N Ga Ga N N Al Al N N B N B N B N B N B N B N B N B N B N B N B N B N B N B N B N B N B N B N B N B N B N B N B N B N B N B N B N B N B N B N B N B N B N B N B N B N B N B N B N B N B N B N B N B N B N B N B N B N B N B N B N B N B N B N B N B N B N B N B N B N B N B N B N B N B N B N", "substrate_atoms": 96, "positions_from_the_learned_potential_A": [[4.97, 4.7, 6.73], [2.42, 0.74, 6.73], [3.16, 4.48, 6.55], [0.62, 0.95, 6.55], [2.54, 3.6, 8.06], [0.0, 1.84, 8.06], [0.66, 3.59, 8.09], [3.2, 1.85, 8.09], [5.08, 4.53, 9.69], [2.54, 0.91, 9.69], [3.12, 4.48, 9.66], [0.58, 0.95, 9.66], [2.54, 3.62, 11.24], [5.09, 1.82, 11.24], [0.65, 3.58, 11.24], [3.19, 1.85, 11.24], [5.09, 4.52, 12.81], [2.54, 0.92, 12.81], [3.12, 4.49, 12.81], [0.58, 0.94, 12.81], [2.54, 3.62, 14.38], [5.09, 1.82, 14.38], [0.66, 3.58, 14.38], [3.2, 1.85, 14.38], [5.09, 4.52, 15.95], [2.54, 0.92, 15.95], [3.12, 4.49, 15.95], [0.58, 0.94, 15.95], [2.54, 3.62, 17.52], [5.09, 1.82, 17.52], [0.66, 3.58, 17.52], [3.2, 1.85, 17.52], [5.09, 4.52, 19.06], [2.55, 0.94, 19.11], [3.13, 4.5, 19.07], [0.58, 0.94, 19.11], [2.54, 3.64, 20.61], [0.0, 1.81, 20.69], [0.66, 3.59, 20.63], [3.19, 1.89, 20.73], [5.09, 4.5, 22.19], [2.52, 1.02, 22.34], [3.16, 4.58, 22.16], [0.58, 0.85, 22.24], [2.56, 3.65, 23.59], [5.03, 1.51, 23.82], [0.75, 3.25, 23.49], [3.3, 2.01, 23.94], [4.97, 10.13, 6.73], [2.42, 6.17, 6.73], [3.16, 9.92, 6.55], [0.62, 6.38, 6.55], [2.54, 9.03, 8.06], [0.0, 7.27, 8.06], [0.66, 9.02, 8.09], [3.2, 7.28, 8.09], [5.08, 9.96, 9.69], [2.54, 6.34, 9.69], [3.12, 9.92, 9.66], [0.58, 6.39, 9.66], [2.54, 9.05, 11.24], [5.09, 7.25, 11.24], [0.65, 9.02, 11.24], [3.19, 7.29, 11.24], [5.09, 9.95, 12.81], [2.54, 6.35, 12.81], [3.12, 9.93, 12.81], [0.58, 6.38, 12.81], [2.54, 9.05, 14.38], [5.09, 7.25, 14.38], [0.66, 9.02, 14.38], [3.2, 7.29, 14.38], [5.09, 9.95, 15.95], [2.54, 6.35, 15.95], [3.12, 9.93, 15.95], [0.58, 6.38, 15.95], [2.54, 9.05, 17.52], [5.09, 7.25, 17.52], [0.66, 9.02, 17.52], [3.2, 7.29, 17.52], [0.01, 9.95, 19.1], [2.53, 6.35, 19.04], [3.13, 9.95, 19.08], [0.58, 6.37, 19.09], [2.56, 9.08, 20.63], [5.07, 7.23, 20.66], [0.65, 8.99, 20.71], [3.19, 7.31, 20.54], [5.05, 9.92, 22.25], [2.53, 6.41, 22.12], [3.13, 10.09, 22.18], [0.61, 6.34, 22.28], [2.46, 9.05, 23.52], [5.0, 7.42, 23.69], [0.69, 9.09, 23.93], [3.29, 7.54, 23.32], [0.78, 6.37, 38.03], [2.06, 7.03, 38.25], [2.06, 8.0, 37.02], [0.78, 8.88, 37.01], [0.78, 9.81, 35.68], [2.06, 7.09, 35.7], [2.06, 7.99, 34.43], [0.78, 8.9, 34.43], [0.78, 6.18, 33.16], [2.06, 7.08, 33.16], [2.06, 7.99, 31.88], [0.78, 8.9, 31.88], [0.78, 9.8, 30.6], [2.06, 7.08, 30.6], [2.06, 7.99, 29.32], [0.78, 8.9, 29.32], [0.79, 9.82, 28.02], [2.06, 7.11, 28.07], [2.05, 8.02, 26.75], [0.78, 8.88, 26.7], [0.76, 9.85, 25.32], [2.05, 6.95, 25.58], [0.78, 2.75, 38.03], [2.06, 3.4, 38.25], [2.06, 4.37, 37.02], [0.78, 5.25, 37.01], [0.78, 6.18, 35.68], [2.06, 3.46, 35.7], [2.06, 4.37, 34.43], [0.78, 5.27, 34.43], [0.78, 2.56, 33.16], [2.06, 3.46, 33.16], [2.06, 4.37, 31.88], [0.78, 5.27, 31.88], [0.78, 6.18, 30.6], [2.06, 3.46, 30.6], [2.06, 4.37, 29.32], [0.78, 5.27, 29.32], [0.79, 6.2, 28.11], [2.06, 3.45, 28.05], [2.06, 4.37, 26.81], [0.78, 5.24, 26.86], [0.82, 6.29, 25.87], [2.04, 3.67, 25.47], [0.78, 9.99, 38.03], [2.06, 10.65, 38.25], [2.06, 0.75, 37.02], [0.78, 1.63, 37.01], [0.78, 2.56, 35.68], [2.06, 10.71, 35.7], [2.06, 0.74, 34.43], [0.78, 1.65, 34.43], [0.78, 9.8, 33.16], [2.06, 10.71, 33.16], [2.06, 0.74, 31.88], [0.78, 1.65, 31.88], [0.78, 2.56, 30.6], [2.06, 10.71, 30.6], [2.06, 0.74, 29.32], [0.78, 1.65, 29.32], [0.79, 2.52, 28.0], [2.07, 10.69, 28.03], [2.03, 0.78, 26.7], [0.79, 1.59, 26.8], [0.68, 3.48, 24.91], [2.06, 10.63, 25.42], [3.33, 6.37, 38.03], [4.6, 7.03, 38.25], [4.6, 8.0, 37.02], [3.33, 8.88, 37.01], [3.33, 9.81, 35.68], [4.6, 7.09, 35.7], [4.6, 7.99, 34.43], [3.33, 8.9, 34.43], [3.33, 6.18, 33.16], [4.6, 7.08, 33.16], [4.6, 7.99, 31.88], [3.33, 8.9, 31.88], [3.33, 9.8, 30.6], [4.6, 7.08, 30.6], [4.6, 7.99, 29.32], [3.33, 8.9, 29.32], [3.33, 9.82, 28.07], [4.6, 7.1, 28.06], [4.62, 8.02, 26.78], [3.35, 8.89, 26.71], [3.35, 10.06, 25.68], [4.64, 6.92, 25.53], [3.33, 2.75, 38.03], [4.6, 3.4, 38.25], [4.6, 4.37, 37.02], [3.33, 5.25, 37.01], [3.33, 6.18, 35.68], [4.6, 3.46, 35.7], [4.6, 4.37, 34.43], [3.33, 5.27, 34.43], [3.33, 2.56, 33.16], [4.6, 3.46, 33.16], [4.6, 4.37, 31.88], [3.33, 5.27, 31.88], [3.33, 6.18, 30.6], [4.6, 3.46, 30.6], [4.6, 4.37, 29.32], [3.33, 5.27, 29.32], [3.32, 6.2, 28.11], [4.59, 3.44, 28.07], [4.58, 4.35, 26.83], [3.33, 5.27, 26.85], [3.32, 6.3, 25.8], [4.51, 3.61, 25.54], [3.33, 9.99, 38.03], [4.6, 10.65, 38.25], [4.6, 0.75, 37.02], [3.33, 1.63, 37.01], [3.33, 2.56, 35.68], [4.6, 10.71, 35.7], [4.6, 0.74, 34.43], [3.33, 1.65, 34.43], [3.33, 9.8, 33.16], [4.6, 10.71, 33.16], [4.6, 0.74, 31.88], [3.33, 1.65, 31.88], [3.33, 2.56, 30.6], [4.6, 10.71, 30.6], [4.6, 0.74, 29.32], [3.33, 1.65, 29.32], [3.32, 2.54, 28.03], [4.59, 10.7, 28.04], [4.64, 0.8, 26.72], [3.31, 1.68, 26.7], [3.28, 2.64, 25.42], [4.63, 10.77, 25.42]], "relaxed_positions_A": [[4.97, 4.7, 6.73], [2.42, 0.74, 6.73], [3.16, 4.48, 6.55], [0.62, 0.95, 6.55], [2.54, 3.6, 8.06], [0.0, 1.84, 8.06], [0.66, 3.59, 8.09], [3.2, 1.85, 8.09], [5.08, 4.53, 9.69], [2.54, 0.91, 9.69], [3.12, 4.48, 9.66], [0.58, 0.95, 9.66], [2.54, 3.62, 11.24], [5.09, 1.82, 11.24], [0.65, 3.58, 11.24], [3.19, 1.85, 11.24], [5.09, 4.52, 12.81], [2.54, 0.92, 12.81], [3.12, 4.49, 12.81], [0.58, 0.94, 12.81], [2.54, 3.62, 14.38], [5.09, 1.82, 14.38], [0.66, 3.58, 14.38], [3.2, 1.85, 14.38], [5.09, 4.52, 15.95], [2.54, 0.92, 15.95], [3.12, 4.49, 15.95], [0.58, 0.94, 15.95], [2.54, 3.62, 17.52], [5.09, 1.82, 17.52], [0.66, 3.58, 17.52], [3.2, 1.85, 17.52], [5.08, 4.52, 19.08], [2.55, 0.94, 19.13], [3.13, 4.49, 19.07], [0.58, 0.94, 19.11], [2.55, 3.64, 20.63], [0.01, 1.81, 20.7], [0.66, 3.58, 20.64], [3.2, 1.89, 20.74], [5.1, 4.49, 22.21], [2.53, 1.0, 22.37], [3.17, 4.58, 22.16], [0.59, 0.86, 22.25], [2.58, 3.66, 23.6], [5.05, 1.49, 23.87], [0.78, 3.26, 23.53], [3.33, 2.05, 23.99], [4.97, 10.13, 6.73], [2.42, 6.17, 6.73], [3.16, 9.92, 6.55], [0.62, 6.38, 6.55], [2.54, 9.03, 8.06], [0.0, 7.27, 8.06], [0.66, 9.02, 8.09], [3.2, 7.28, 8.09], [5.08, 9.96, 9.69], [2.54, 6.34, 9.69], [3.12, 9.92, 9.66], [0.58, 6.39, 9.66], [2.54, 9.05, 11.24], [5.09, 7.25, 11.24], [0.65, 9.02, 11.24], [3.19, 7.29, 11.24], [5.09, 9.95, 12.81], [2.54, 6.35, 12.81], [3.12, 9.93, 12.81], [0.58, 6.38, 12.81], [2.54, 9.05, 14.38], [5.09, 7.25, 14.38], [0.66, 9.02, 14.38], [3.2, 7.29, 14.38], [5.09, 9.95, 15.95], [2.54, 6.35, 15.95], [3.12, 9.93, 15.95], [0.58, 6.38, 15.95], [2.54, 9.05, 17.52], [5.09, 7.25, 17.52], [0.66, 9.02, 17.52], [3.2, 7.29, 17.52], [0.0, 9.95, 19.1], [2.53, 6.34, 19.05], [3.13, 9.95, 19.07], [0.58, 6.36, 19.09], [2.55, 9.07, 20.63], [5.06, 7.22, 20.67], [0.65, 8.98, 20.69], [3.19, 7.3, 20.54], [5.05, 9.92, 22.24], [2.53, 6.42, 22.15], [3.12, 10.08, 22.14], [0.59, 6.34, 22.29], [2.46, 9.13, 23.59], [4.97, 7.43, 23.7], [0.64, 9.09, 23.89], [3.26, 7.57, 23.35], [0.9, 6.47, 38.09], [2.17, 7.13, 38.31], [2.17, 8.09, 37.09], [0.9, 8.97, 37.07], [0.9, 9.9, 35.75], [2.17, 7.18, 35.76], [2.17, 8.09, 34.49], [0.9, 8.99, 34.49], [0.9, 6.28, 33.22], [2.17, 7.18, 33.22], [2.17, 8.09, 31.94], [0.9, 8.99, 31.94], [0.9, 9.9, 30.66], [2.17, 7.18, 30.66], [2.17, 8.09, 29.38], [0.9, 8.99, 29.38], [0.9, 9.91, 28.06], [2.18, 7.21, 28.13], [2.17, 8.13, 26.79], [0.9, 8.98, 26.75], [0.87, 9.85, 25.28], [2.15, 7.07, 25.66], [0.9, 2.84, 38.09], [2.17, 3.5, 38.31], [2.17, 4.47, 37.09], [0.9, 5.35, 37.07], [0.9, 6.28, 35.75], [2.17, 3.56, 35.76], [2.17, 4.47, 34.49], [0.9, 5.37, 34.49], [0.9, 2.65, 33.22], [2.17, 3.56, 33.22], [2.17, 4.47, 31.94], [0.9, 5.37, 31.94], [0.9, 6.28, 30.66], [2.17, 3.56, 30.66], [2.17, 4.47, 29.38], [0.9, 5.37, 29.38], [0.9, 6.3, 28.16], [2.18, 3.55, 28.11], [2.16, 4.47, 26.84], [0.89, 5.33, 26.9], [0.93, 6.39, 25.92], [2.13, 3.76, 25.5], [0.9, 10.09, 38.09], [2.17, 10.75, 38.31], [2.17, 0.85, 37.09], [0.9, 1.73, 37.07], [0.9, 2.66, 35.75], [2.17, 10.81, 35.76], [2.17, 0.84, 34.49], [0.9, 1.75, 34.49], [0.9, 9.9, 33.22], [2.17, 10.81, 33.22], [2.17, 0.84, 31.94], [0.9, 1.75, 31.94], [0.9, 2.65, 30.66], [2.17, 10.81, 30.66], [2.17, 0.84, 29.38], [0.9, 1.75, 29.38], [0.91, 2.63, 28.07], [2.19, 10.79, 28.07], [2.16, 0.99, 26.97], [0.92, 1.68, 26.86], [0.75, 3.54, 24.95], [2.26, 10.43, 25.09], [3.45, 6.47, 38.09], [4.72, 7.13, 38.31], [4.72, 8.09, 37.09], [3.44, 8.97, 37.07], [3.45, 9.9, 35.75], [4.72, 7.18, 35.76], [4.72, 8.09, 34.49], [3.45, 8.99, 34.49], [3.45, 6.28, 33.22], [4.72, 7.18, 33.22], [4.72, 8.09, 31.94], [3.45, 8.99, 31.94], [3.45, 9.9, 30.66], [4.72, 7.18, 30.66], [4.72, 8.09, 29.38], [3.45, 8.99, 29.38], [3.47, 9.9, 28.11], [4.72, 7.2, 28.12], [4.74, 8.12, 26.82], [3.48, 9.01, 26.78], [3.49, 10.11, 25.67], [4.74, 7.02, 25.58], [3.45, 2.84, 38.09], [4.72, 3.5, 38.31], [4.72, 4.47, 37.09], [3.44, 5.35, 37.07], [3.45, 6.28, 35.75], [4.72, 3.56, 35.76], [4.72, 4.47, 34.49], [3.45, 5.37, 34.49], [3.45, 2.65, 33.22], [4.72, 3.56, 33.22], [4.72, 4.47, 31.94], [3.45, 5.37, 31.94], [3.45, 6.28, 30.66], [4.72, 3.56, 30.66], [4.72, 4.47, 29.38], [3.45, 5.37, 29.38], [3.44, 6.3, 28.16], [4.72, 3.54, 28.13], [4.68, 4.44, 26.87], [3.43, 5.36, 26.9], [3.42, 6.39, 25.85], [4.6, 3.67, 25.6], [3.45, 10.09, 38.09], [4.72, 10.75, 38.31], [4.72, 0.85, 37.09], [3.44, 1.73, 37.07], [3.45, 2.66, 35.75], [4.72, 10.81, 35.76], [4.72, 0.84, 34.49], [3.45, 1.75, 34.49], [3.45, 9.9, 33.22], [4.72, 10.81, 33.22], [4.72, 0.84, 31.94], [3.45, 1.75, 31.94], [3.45, 2.65, 30.66], [4.72, 10.81, 30.66], [4.72, 0.84, 29.38], [3.45, 1.75, 29.38], [3.45, 2.66, 28.1], [4.71, 10.8, 28.09], [4.77, 0.86, 26.78], [3.43, 1.75, 26.76], [3.36, 2.72, 25.46], [4.78, 10.87, 25.45]], "largest_force_eV_per_A": 0.199}, "run_times": ["structure search with the learned potential PET-MAD and D3 (228 atoms): 938 s on 16 vCPUs (AMD EPYC).", "r²SCAN+rVV10 potentials and edges of a bulk crystal in our DFT code, 2 runs (2 to 8 atoms): 5 s each on 16 vCPUs (AMD EPYC).", "HSE06 band edges of a bulk crystal in our DFT code, 2 runs (2 to 8 atoms): 6 to 7 s each on 16 vCPUs (AMD EPYC).", "r²SCAN+rVV10 relaxation of a slab in our DFT code, 5 runs (96 to 228 atoms): 54 to 1,286 s each on 16 vCPUs (AMD EPYC).", "r²SCAN+rVV10 single point of a slab in our DFT code, 5 runs (96 to 228 atoms): 24 to 124 s each on 16 vCPUs (AMD EPYC)."]}